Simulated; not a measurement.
{"property": "how strain changes a point defect's energies", "host": "zircon-type HfSiO4", "formula": "HfSiO4", "defect": "N on a site of O paired with Si on a site of Hf", "symbol": "N_O–Si_Hf", "method": "Plane-wave PAW DFT, in a supercell of 180 sites with one k-point away from Γ, Gaussian smearing of 0.01 eV and no symmetry, at 0 K and without vibrations, dispersion or spin–orbit coupling. Each charge starts from its own lowest site, structure and spin, which a search of many sites, rebonded shapes and random moves had found in r²SCAN and HSE06, without strain and with an older build. HSE06 relaxed the atoms to 0.005 eV/Å without strain, and to 0.01 at each strain of the series. DD-r²SCAN and r²SCAN each moved the atoms again, without strain. Each method has its own lattice and elastic constants, and its cutoff's middle is 510 eV in HSE06, 570 eV in DD-r²SCAN and 570 eV in r²SCAN. DD-r²SCAN is a dielectric-dependent global hybrid on r²SCAN, whose 26.9% of exact exchange is the inverse of r²SCAN's optical permittivity. Each relaxed cell was searched for lower electronic states, with an open shell's net spin held. A strained one starts from the unstrained structure and magnetic order, so another form may come lower under strain. Dipoles come from the stress less the perfect supercell's, averaged over the defect's own symmetry. Charged formation energies have Kumagai and Oba's correction, with r²SCAN's static permittivity and its slope in the strain. Their dipoles take the band edge's own slope, in place of the program's estimated offset.", "known_error": "Against measurements, and as a share of their mean size, HSE06 missed the volumes of 12 dopants in Si, Ge, GaAs and diamond by 20% on average, the pressure shifts of 16 levels in Si, Ge, GaAs and InP by 19%, and the traceless dipoles of 6 defects in Si and diamond by 26%, with every clear sign right. Most of those levels' shifts are largely the band's own. No other host was checked, and so no oxide or nitride.", "definitions": "Strain and stress are positive in tension. The conventional cell's a lies along x and its b in the plane of x and y, and tensors are listed as xx, yy, zz, yz, xz and xy. The elastic dipole is minus the formation energy's slope in the strain, with the atoms' chemical potentials fixed. The relaxation volume is that energy's slope in the pressure, where 1 Å³ is 6.24 meV/GPa. It's the crystal's change of volume at a fixed number of sites. An atom's listed neighbours are only its nearest, and may leave out bonds that are over about a tenth longer. A charged defect's values depend on where its electrons go, and have the Fermi level tied to the valence band's top unless they name the conduction band. Where a strain splits either edge, dipoles and slopes take its mean, while the series takes the highest valence state and the lowest conduction one. Under biaxial strain the crystal is a film on the named plane with a free face, and under uniaxial stress a bar along the named direction with free sides, both by linear elasticity. Slopes are for the printed orientation under each equivalent plane or direction. The series takes at each sign the one that lowers the energy most, as if the defect could turn. Each charge is oriented and turned by itself, so the difference of two charges' printed slopes needn't be a level's. The values hold only for the printed form and its copies under the host's symmetry. Any form on an unlike site or along an unlike bond wasn't strained, though it can lie close in energy and have slopes of the other sign.", "notes": ["By the search it can also take the charge -3, -2, +3, +4 and +5, at which it wasn't strained.", "All the methods share a supercell and k-point that needn't have the host's symmetry. Where an unpaired electron has nearly equal orbitals to choose from, that can pick one or turn the dipole.", "At a biaxial strain of +2% in HSE06, the charge +1 may have changed its form, as an atom moved 0.29 Å and its energy is 18 meV higher than the stresses account for.", "At a volume change of +1.5% in HSE06, the charge 0 may have changed its form, as an atom moved 0.28 Å and its energy is 18 meV lower than the stresses account for.", "At a biaxial strain of +1% in HSE06, the charge 0 may have changed its form, as an atom moved 0.29 Å and its energy is 24 meV lower than the stresses account for.", "At a biaxial strain of +2% in HSE06, the charge 0 may have changed its form, as an atom moved 0.34 Å."], "host_crystal": {"space_group": "I4_1/amd", "a_b_c_Å": {"HSE06": [6.591, 6.591, 5.958], "DD-r²SCAN": [6.552, 6.552, 5.937], "r²SCAN": [6.581, 6.581, 5.971]}, "volume_per_atom_Å3": {"HSE06": 10.78, "DD-r²SCAN": 10.62, "r²SCAN": 10.78}, "bulk_modulus_GPa": {"HSE06": 231, "DD-r²SCAN": 248, "r²SCAN": 235}, "elastic_constants_in_HSE06_GPa": {"C11": 438, "C12": 66, "C13": 155, "C33": 507, "C44": 116, "C66": 53}, "band_gap_eV": {"HSE06": 7.24, "DD-r²SCAN": 8.67, "r²SCAN": 5.99}, "gap_under_pressure_meV_per_GPa": {"HSE06": 24.6, "DD-r²SCAN": 24.3, "r²SCAN": 24.8}, "dipole_to_add_per_unit_charge_for_the_conduction_band_in_HSE06_eV": [5.8, 5.8, 5.3, 0.0, 0.0, 0.0]}, "states": [{"charge": 1, "net_spin_μB": 0, "structure_in_HSE06": {"point_group_within_0.1_Å": "1", "in_words": "One N lies between the sites, with 1 O at 1.48 Å and 2 Si at 1.79 to 1.86 Å. One Si has 5 O at 1.81 to 1.91 Å and 1 N at 1.86 Å, and lies 0.42 Å from a site of Hf, which in the perfect crystal has 8 neighbours at a mean 2.19 Å. A site of O, which in the perfect crystal has 3 neighbours at a mean 2.00 Å, is empty, with 1 Si at 1.34 Å, 1 Si at 2.37 Å and 1 Hf at 2.39 Å from its middle. The host's other largest moves are O by 0.65 Å, Si by 0.51 Å, O by 0.49 Å and O by 0.38 Å.", "nearest_atoms_Å": ["N -0.19 0.11 -0.61", "Si 0.09 -1.17 0.70", "Si 0.06 1.77 -1.24", "O -0.95 -0.67 -1.62", "O 0.11 2.84 -0.04", "O 0.09 -2.81 -0.10", "O 0.09 -2.18 2.21", "O 1.93 -1.06 0.75", "O -1.82 -1.17 0.76", "O 0.07 0.15 2.09", "Hf 0.09 2.31 1.94", "O 1.58 -1.21 -1.96"]}, "Bader_charges_and_volumes_in_HSE06": "N -1.30 e and 12.8 Å³; Si +3.28 e and 2.9 Å³; the perfect host's Hf +2.85 e and 9.4 Å³; the perfect host's O -1.54 e and 13.1 Å³; the perfect host's Si +3.30 e and 2.8 Å³", "elastic_dipole_eV": {"HSE06": [-14.4, -17.2, -1.2, 1.2, -3.9, -1.5], "DD-r²SCAN": [-16.5, -20.8, -2.4, 0.6, -3.9, -1.7], "r²SCAN": [-15.0, -19.4, -1.9, 0.6, -3.9, -1.7]}, "relaxation_volume_Å3": {"HSE06": -8.8, "DD-r²SCAN": -9.6, "r²SCAN": -9.4}, "relaxation_volume_with_the_Fermi_level_at_the_conduction_band_Å3": {"HSE06": -4.8, "DD-r²SCAN": -5.7, "r²SCAN": -5.4}, "slopes_of_the_formation_energy": {"meV_per_%_of_biaxial_strain": {"(0 0 1)": {"HSE06": 309, "DD-r²SCAN": 359, "r²SCAN": 332}}, "meV_per_%_of_strain_under_uniaxial_stress": {"[1 0 0]": {"HSE06": 132, "DD-r²SCAN": 147, "r²SCAN": 134}, "[0 1 0]": {"HSE06": 162, "DD-r²SCAN": 192, "r²SCAN": 181}}}}, {"charge": 0, "net_spin_μB": 1, "structure_in_HSE06": {"point_group_within_0.04_Å": "m", "in_words": "One N has 2 Si at 1.78 to 1.93 Å and 1 Hf at 2.40 Å, and lies 0.35 Å from a site of O, which in the perfect crystal has 3 neighbours at a mean 2.00 Å. One Si has 4 O at 1.80 to 1.87 Å, 1 N at 1.93 Å and 1 O at 2.03 Å, and lies 0.51 Å from a site of Hf, which in the perfect crystal has 8 neighbours at a mean 2.19 Å. The largest moments, in μB, are 0.78 on N.", "nearest_atoms_Å": ["N 0.00 0.86 -0.43", "Si 0.00 -0.87 0.42", "Si 0.00 2.23 -1.57", "O -1.80 -0.88 0.40", "O 1.80 -0.88 0.40", "O 0.00 -2.04 1.85", "O 0.00 0.28 1.91", "O 0.00 -2.71 -0.43", "Hf -0.01 2.38 1.43"]}, "Bader_charges_and_volumes_in_HSE06": "N -1.52 e and 14.5 Å³; Si +3.26 e and 3.2 Å³", "elastic_dipole_eV": {"HSE06": [-17.3, -21.4, 2.8, -1.0, 0.0, 0.0], "DD-r²SCAN": [-18.7, -24.0, 2.1, -1.4, 0.0, 0.0], "r²SCAN": [-17.2, -22.2, 2.3, -1.1, 0.0, 0.0]}, "relaxation_volume_Å3": {"HSE06": -10.1, "DD-r²SCAN": -10.3, "r²SCAN": -10.0}, "slopes_of_the_formation_energy": {"meV_per_%_of_biaxial_strain": {"(0 0 1)": {"HSE06": 404, "DD-r²SCAN": 440, "r²SCAN": 408}}, "meV_per_%_of_strain_under_uniaxial_stress": {"[1 0 0]": {"HSE06": 170, "DD-r²SCAN": 180, "r²SCAN": 167}, "[0 1 0]": {"HSE06": 214, "DD-r²SCAN": 237, "r²SCAN": 220}}}}, {"charge": -1, "net_spin_μB": 0, "structure_in_HSE06": {"point_group_within_0.1_Å": "m", "in_words": "One N has 2 Si at 1.67 to 1.71 Å and 1 Hf at 2.22 Å, and lies 0.22 Å from a site of O, which in the perfect crystal has 3 neighbours at a mean 2.00 Å. One Si has 1 N at 1.71 Å, 3 O at 1.73 to 1.81 Å and 1 O at 2.04 Å, and lies 0.70 Å from a site of Hf, which in the perfect crystal has 8 neighbours at a mean 2.19 Å. The host's other largest moves are O by 0.33 Å and O by 0.33 Å.", "nearest_atoms_Å": ["N 0.00 -0.75 -0.41", "Si 0.00 0.76 0.41", "Si 0.00 -1.94 -1.58", "O 0.00 -0.05 1.94", "O -1.77 1.12 0.35", "O 1.77 1.11 0.35", "O 0.00 2.30 1.75", "Hf 0.01 -2.14 1.32"]}, "Bader_charges_and_volumes_in_HSE06": "N -2.19 e and 15.4 Å³; Si +3.24 e and 3.5 Å³", "elastic_dipole_eV": {"HSE06": [-15.2, -4.8, 6.7, -3.5, 0.0, 0.0], "DD-r²SCAN": [-16.7, -6.3, 6.3, -3.3, 0.0, 0.0], "r²SCAN": [-15.4, -5.8, 6.2, -3.0, 0.0, 0.0]}, "relaxation_volume_Å3": {"HSE06": -4.4, "DD-r²SCAN": -4.8, "r²SCAN": -4.6}, "relaxation_volume_with_the_Fermi_level_at_the_conduction_band_Å3": {"HSE06": -8.4, "DD-r²SCAN": -8.7, "r²SCAN": -8.6}, "slopes_of_the_formation_energy": {"meV_per_%_of_biaxial_strain": {"(0 0 1)": {"HSE06": 241, "DD-r²SCAN": 269, "r²SCAN": 250}}, "meV_per_%_of_strain_under_uniaxial_stress": {"[1 0 0]": {"HSE06": 169, "DD-r²SCAN": 182, "r²SCAN": 169}, "[0 1 0]": {"HSE06": 60, "DD-r²SCAN": 73, "r²SCAN": 68}}}}], "levels": [{"transition": "(+1/0)", "above_the_valence_band_eV": {"HSE06": 2.48, "DD-r²SCAN": 2.92, "r²SCAN": 1.35}, "growth_of_its_distance_from_the_valence_band_meV_per_GPa": {"HSE06": -8, "DD-r²SCAN": -4, "r²SCAN": -4}, "growth_of_its_distance_from_the_conduction_band_meV_per_GPa": {"HSE06": 33, "DD-r²SCAN": 28, "r²SCAN": 29}}, {"transition": "(0/-1)", "above_the_valence_band_eV": {"HSE06": 2.49, "DD-r²SCAN": 3.43, "r²SCAN": 1.74}, "growth_of_its_distance_from_the_valence_band_meV_per_GPa": {"HSE06": 35, "DD-r²SCAN": 34, "r²SCAN": 34}, "growth_of_its_distance_from_the_conduction_band_meV_per_GPa": {"HSE06": -11, "DD-r²SCAN": -10, "r²SCAN": -9}}], "agreement_of_the_methods": "Each of the defect's volumes and slopes has 3 methods. Of the 18 that aren't close to zero, they agree on every sign, and their range is a median 10% of the largest size. They agree on the order of the charges' volumes.", "series_in_HSE06": {"hydrostatic_pressure": {"volume_change_%": [-1.5, 0.0, 1.5], "pressure_GPa": [3.61, 0.0, -3.33], "band_gap_eV": [7.323, 7.238, 7.152], "charge_+1": {"change_in_formation_energy_meV": [-207, 0, 163], "the_same_at_the_conduction_band_meV": [-123, 0, 77], "mean_distance_from_N_to_its_1_nearest_O_Å": [1.48, 1.481, 1.48], "mean_distance_from_Si_to_its_5_nearest_O_Å": [1.849, 1.86, 1.87]}, "charge_0": {"change_in_formation_energy_meV": [-234, 0, 141], "mean_distance_from_N_to_its_2_nearest_Si_Å": [1.843, 1.851, 1.816], "mean_distance_from_Si_to_its_4_nearest_O_Å": [1.835, 1.829, 1.787]}, "charge_-1": {"change_in_formation_energy_meV": [-118, 0, 78], "mean_distance_from_N_to_its_2_nearest_Si_Å": [1.689, 1.691, 1.689], "mean_distance_from_Si_to_its_1_nearest_N_Å": [1.716, 1.713, 1.703]}, "(+1/0)_above_the_valence_band_eV": [2.456, 2.483, 2.461], "(0/-1)_above_the_valence_band_eV": [2.61, 2.493, 2.43], "notes": ["At +1.5%, the two levels of the charge 0 are in reverse order, so it isn't stable at any Fermi level there."]}, "biaxial_strain_on_(0 0 1)": {"strain_%": [-2.0, -1.0, 0.0, 1.0, 2.0], "stress_GPa": [-9.11, -4.33, 0.0, 3.88, 7.31], "volume_change_per_unit_strain": 1.39, "band_gap_eV": [7.374, 7.32, 7.238, 7.15, 7.062], "rise_of_the_valence_top_beyond_its_mean_slope_meV": [-2, 1, 0, 5, 11], "charge_+1": {"change_in_formation_energy_meV": [-763, -340, 0, 271, 437], "the_same_at_the_conduction_band_meV": [-628, -258, 0, 183, 260], "mean_distance_from_N_to_its_1_nearest_O_Å": [1.484, 1.483, 1.481, 1.478, 1.467], "mean_distance_from_Si_to_its_5_nearest_O_Å": [1.836, 1.847, 1.86, 1.873, 1.953]}, "charge_0": {"change_in_formation_energy_meV": [-898, -428, 0, 302, 518], "mean_distance_from_N_to_its_2_nearest_Si_Å": [1.834, 1.845, 1.851, 1.811, 1.809], "mean_distance_from_Si_to_its_4_nearest_O_Å": [1.833, 1.834, 1.829, 1.788, 1.787]}, "charge_-1": {"change_in_formation_energy_meV": [-615, -274, 0, 211, 348], "mean_distance_from_N_to_its_2_nearest_Si_Å": [1.697, 1.692, 1.691, 1.692, 1.668], "mean_distance_from_Si_to_its_1_nearest_N_Å": [1.732, 1.717, 1.713, 1.711, 1.666]}, "(+1/0)_above_the_valence_band_eV": [2.349, 2.395, 2.483, 2.515, 2.565], "(0/-1)_above_the_valence_band_eV": [2.775, 2.647, 2.493, 2.401, 2.322], "notes": ["At +1% and +2%, the two levels of the charge 0 are in reverse order, so it isn't stable at any Fermi level there."]}, "uniaxial_stress_along_[1 0 0]_unless_another_is_named": {"strain_%": [-1.0, 0.0, 1.0], "stress_GPa": [-4.05, 0.0, 3.74], "volume_change_per_unit_strain": 0.66, "band_gap_eV": [7.277, 7.238, 7.197], "charge_+1": {"direction": ["[0 1 0]", null, "[1 0 0]"], "change_in_formation_energy_meV": [-180, 0, 119], "the_same_at_the_conduction_band_meV": [-142, 0, 78], "mean_distance_from_N_to_its_1_nearest_O_Å": [1.483, 1.481, 1.48], "mean_distance_from_Si_to_its_5_nearest_O_Å": [1.855, 1.86, 1.868]}, "charge_0": {"direction": ["[0 1 0]", null, "[1 0 0]"], "change_in_formation_energy_meV": [-231, 0, 163], "mean_distance_from_N_to_its_2_nearest_Si_Å": [1.846, 1.851, 1.853], "mean_distance_from_Si_to_its_4_nearest_O_Å": [1.839, 1.829, 1.836]}, "charge_-1": {"direction": ["[1 0 0]", null, "[0 1 0]"], "change_in_formation_energy_meV": [-182, 0, 25], "mean_distance_from_N_to_its_2_nearest_Si_Å": [1.682, 1.691, 1.668], "mean_distance_from_Si_to_its_1_nearest_N_Å": [1.699, 1.713, 1.67]}, "(+1/0)_above_the_valence_band_eV": [2.432, 2.483, 2.528], "(0/-1)_above_the_valence_band_eV": [2.542, 2.493, 2.355], "notes": ["At +1%, the two levels of the charge 0 are in reverse order, so it isn't stable at any Fermi level there."]}}, "run_times": ["HSE06 relaxation and search for lower states of the perfect supercell, in the DFT code (180 atoms): 38 s on one H200.", "HSE06 relaxation and search for lower states, in the DFT code, 4 runs (180 atoms): 43 to 52 s each on one H100.", "HSE06 relaxations and searches for lower states under strain of the perfect supercell, in the DFT code, 4 runs (180 atoms): 69 to 143 s each on one H200.", "HSE06 relaxations and searches for lower states under strain, in the DFT code, 3 runs (180 atoms): 290 to 335 s each on one H100.", "DD-r²SCAN relaxation and search for lower states of the perfect supercell, in the DFT code (180 atoms): 55 s on one H200.", "DD-r²SCAN relaxation and search for lower states, in the DFT code, 3 runs (180 atoms): 63 to 69 s each on one H100.", "r²SCAN relaxation and search for lower states of the perfect supercell, in the DFT code (180 atoms): 201 s on 16 vCPUs (AMD EPYC).", "r²SCAN relaxation and search for lower states, in the DFT code, 3 runs (180 atoms): 250 to 342 s each on 16 vCPUs (AMD EPYC 9755, Intel Xeon 6975P-C)."]}